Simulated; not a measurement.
{"material": "Pnma Ni₃B(001) on P2₁/m V₂O₅(001)", "family": "metals on semiconductors and insulators", "design": {"substrate": "V2O5", "film": "Ni3B", "fit": 1}, "method": "One abrupt interface between two stoichiometric slabs in vacuum, at 0 K, with the film strained to the substrate. Each crystal was relaxed beforehand in r²SCAN+rVV10 in VASP. The learned potential PET-MAD ranked its faces and endings, and with D3 chose the arrangement, and but for a ferromagnet set the film's thinning and inner displacements and each slab's far face, which DFT holds as they are. r²SCAN+rVV10 in our DFT code (PAW, 480 eV, dipole correction) relaxed up to 6 Å on each side of the interface, and the same atoms of each slab alone, for up to three pairs of endings. The values are those of the pair with the highest work of separation less what its two cuts cost in the potential. Band edges are those of the unstrained bulk crystals in HSE06, plus any spin–orbit shift from r²SCAN in VASP, lined up by the atoms' potentials in each slab's middle, and followed to the interface along any field there.", "check_against_measurements": {"summary": "The barriers were compared with published measurements on 249 pairs, whatever face was measured and with a pair's two barriers related by its measured gap, and were 0.45 eV off for electrons and 0.53 for holes (root mean square), with the largest misses on wide gaps. Their differences between two substrates under one metal beat predicting none, though for electrons only narrowly without the gaps of over 5 eV, but those between two metals on one substrate didn't: they were 0.44 eV off against 0.38, though 70% of those measured at 0.2 eV or more had the right sign. The works were compared with those of 62 pairs, mostly from liquid drops on ceramics or glass and then raised by 28% (the median by which the solid metals' calculated surface energies exceed their liquids' measured surface tensions), and were 0.76 J/m² too high on average, most of all on nitrides, SiC and diamond, and their differences were worse than predicting none (1.04 against 0.54 J/m²). The dipole is unchecked. Where two metals' barriers were calculated to differ by 0.65 eV or more, the measured difference was typically a third of that, so a ranking of metals is the calculation's, and may not hold in real contacts. The 25 electron barriers that were calculated at 0.6 eV or less, with 1.5 eV or more for holes, were 0.5 eV too low on average. About a fifth of the library was added after this comparison: most of its magnets, ordered alloys and semimetals, every crystal of over 24 atoms, and those with Pr, Nd or a noble gas. Eleven electron barriers with those metals, seven of them Cr's, were then 0.77 eV off, or 0.43 without Cr on BN, which was 2.2 eV too low. Three more were stopped unfinished.", "properties": {"electron barrier": {"bar": "missed, with an error in a change of substrate of 0.63 eV, against a bar of 0.40 and 1.31 for predicting no change", "least_change_taken_as_resolved": "0.65 eV"}, "hole barrier": {"bar": "missed, with an error in a change of substrate of 0.80 eV, against a bar of 0.40 and 1.71 for predicting no change", "least_change_taken_as_resolved": "0.8 eV"}}, "failed": {"a barrier's change between two metals on one substrate": "an error of 0.44 eV, against a bar of 0.40 and 0.38 for predicting no change", "work of separation": "an error in a change of 1.04 J/m², against a bar of 0.45 and 0.54 for predicting no change"}}, "known_limit": "Against measurements of liquid metals on crystals with a gap, this method's works of separation did worse than predicting no change. They are those of ideal, clean faces, and can be many times the measured ones, above all on diamond, SiC and nitrides. Where a line on other endings gives only their values, their warnings weren't printed. Such an ending may have a field, charge in its bands, next to no gap or rearranged atoms, as about half of those in a test of junctions did.", "warnings": ["Nothing tests whether the two crystals would react, or whether this interface could be grown. Other faces, endings or oxygen contents can give very different values."], "caution": "Some of these results are doubtful; see the notes after them.", "substrate": {"formula": "V2O5", "space_group": "P2_1/m", "lattice_lengths_A": [6.248, 3.549, 6.996], "face": "(001)", "cells_in_the_ending": 1, "outer_planes_before_relaxing": "O, VO at 1.5 Å, O₂ at 2.2 Å, V at 2.8 Å", "hse06_gap_eV": 2.83, "spin_orbit_coupling_included": false, "bare_ionisation_energy_eV": 9.77, "bare_electron_affinity_eV": 6.94}, "film": {"formula": "Ni3B", "space_group": "Pnma", "lattice_lengths_A": [5.139, 6.54, 4.328], "face": "(001)", "cells_in_the_ending": 1, "outer_planes_before_relaxing": "NiB, Ni₂ at 0.4 Å, Ni₃ at 1.3 Å, B at 1.6 Å", "bare_work_function_eV": 5.13}, "fit": "2 cells of Ni₃B(001) on 3 of V₂O₅(001), with [010] along [100], in 66.5 Å² and 222 atoms; the film is strained by +3.6% and −4.5% in the plane and +0.2% along its normal", "values": {"electron_barrier_eV": 0.32, "hole_barrier_eV": 2.51, "work_of_separation_J_per_m2": 1.47, "shortest_distance_across_A": 1.8, "interface_dipole_eV": -2.12}, "standard_errors": {"electron_barrier_eV": 0.2, "hole_barrier_eV": 0.2, "interface_dipole_eV": 0.12, "shortest_distance_across_A": 0.21}, "definitions": {"electron_barrier_eV": "The substrate's conduction edge less the Fermi level.", "hole_barrier_eV": "The Fermi level less the substrate's valence edge.", "work_of_separation_J_per_m2": "The energy to part the interface into two relaxed slabs, with the film still strained.", "shortest_distance_across_A": "The shortest distance between an atom of the substrate and one of the film.", "interface_dipole_eV": "How far joining raises the film's levels against the substrate's, from where a common vacuum level puts them.", "standard_errors": "Rough allowances for tied endings, a field in a slab or charge in r²SCAN's bands. They aren't statistical, and leave out the method's own error."}, "search": ["the learned potential PET-MAD, with D3's dispersion, relaxed 30 placings of 3 pairs of endings, and has a work of separation of 1.56 J/m² for this one", "V₂O₅ ends, before relaxing and in one cell of its face, in O, VO at 1.5 Å, O₂ at 2.2 Å, V at 2.8 Å", "Ni₃B ends, before relaxing and in one cell of its face, in NiB, Ni₂ at 0.4 Å, Ni₃ at 1.3 Å, B at 1.6 Å"], "other_endings": ["in the same DFT with Ni₃B ending in Ni₃, B at 0.4 Å, NiB at 1.1 Å, Ni₂ at 1.3 Å, which ranks 0.07 J/m² behind: electron barrier 0.32 eV, hole barrier 2.52 eV, dipole −2.36 eV and work of separation 1.46 J/m²", "in the same DFT with Ni₃B ending in B, NiB at 0.7 Å, Ni₂ at 0.9 Å, Ni₃ at 1.8 Å, which ranks 0.11 J/m² behind: electron barrier 0.33 eV, hole barrier 2.50 eV, dipole −1.91 eV and work of separation 1.56 J/m²", "another pair of endings ties with the first, in this ranking or in the potential's alone, so its values could have come first"], "bonding": "shortest distance across 1.80 Å (Ni–O, the film's atom first); contacts within 1.17 times their covalent radii and 0.7 Å of both atoms' shortest: Ni–O 13.5 per nm² at 1.80–2.03 Å", "structure": {"cell_A": [[0.0, 6.248, 0.0], [-10.647, 0.0, 0.0], [0.0, 0.0, 48.0]], "symbols": "O O V O O V O O V O O V O O O O V O O V O O V O O V O O O O V O O V O O V O O V O O O O V O O V O O V O O V O O O O V O O V O O V O O V O O O O V O O V O O V O O V O O O O V O O V O O V O O V O O O O V O O V O O V O O V O O O O V O O V O O V O O V O O B Ni Ni Ni Ni Ni Ni B B Ni Ni Ni Ni Ni Ni B B Ni Ni Ni Ni Ni Ni B B Ni Ni Ni Ni Ni Ni B B Ni Ni Ni Ni Ni Ni B B Ni Ni Ni Ni Ni Ni B B Ni Ni Ni Ni Ni Ni B B Ni Ni Ni Ni Ni Ni B B Ni Ni Ni Ni Ni Ni B B Ni Ni Ni Ni Ni Ni B B Ni Ni Ni Ni Ni Ni B B Ni Ni Ni Ni Ni Ni B", "substrate_atoms": 126, "positions_from_the_learned_potential_A": [[-4.43, 1.88, 7.17], [-4.44, 5.88, 8.55], [-4.43, 1.48, 8.67], [-6.21, 1.51, 9.29], [-4.44, 3.38, 9.42], [-4.44, 4.91, 9.97], [-6.21, 5.21, 10.43], [-4.44, 0.82, 10.91], [-6.21, 1.13, 11.36], [-6.21, 2.66, 11.89], [-4.44, 4.53, 12.06], [-6.21, 4.57, 12.66], [-6.21, 0.15, 12.79], [-4.44, 1.95, 14.16], [-6.21, 4.15, 14.17], [-4.44, 5.95, 15.54], [-4.44, 1.55, 15.69], [-6.21, 1.56, 16.29], [-4.44, 3.43, 16.44], [-4.44, 4.97, 16.97], [-6.21, 5.29, 17.44], [-4.44, 0.85, 17.89], [-6.21, 1.16, 18.36], [-6.21, 2.71, 18.89], [-4.44, 4.58, 19.04], [-6.21, 4.58, 19.64], [-6.21, 0.19, 19.79], [-4.44, 1.99, 21.16], [-6.21, 4.18, 21.17], [-4.54, 6.0, 22.55], [-4.46, 1.62, 22.67], [-6.24, 1.63, 23.32], [-4.47, 3.47, 23.41], [-4.45, 5.01, 23.93], [-6.25, 5.29, 24.57], [-4.44, 0.92, 24.89], [-6.19, 1.21, 25.42], [-6.22, 2.75, 26.02], [-4.4, 4.61, 25.93], [-6.2, 4.62, 26.53], [-6.0, 0.28, 26.93], [-5.88, 4.4, 28.27], [-0.88, 1.88, 7.17], [-0.89, 5.88, 8.55], [-0.89, 1.48, 8.67], [-2.66, 1.51, 9.29], [-0.89, 3.38, 9.42], [-0.89, 4.91, 9.97], [-2.66, 5.21, 10.43], [-0.89, 0.82, 10.91], [-2.67, 1.13, 11.36], [-2.66, 2.66, 11.89], [-0.89, 4.53, 12.06], [-2.66, 4.57, 12.66], [-2.66, 0.15, 12.79], [-0.89, 1.95, 14.16], [-2.66, 4.15, 14.17], [-0.89, 5.95, 15.54], [-0.89, 1.55, 15.69], [-2.66, 1.56, 16.29], [-0.89, 3.43, 16.44], [-0.89, 4.97, 16.97], [-2.66, 5.29, 17.44], [-0.89, 0.85, 17.89], [-2.66, 1.16, 18.36], [-2.66, 2.71, 18.89], [-0.89, 4.58, 19.04], [-2.66, 4.58, 19.64], [-2.66, 0.19, 19.79], [-0.89, 1.99, 21.16], [-2.66, 4.18, 21.17], [-0.81, 6.0, 22.54], [-0.88, 1.61, 22.67], [-2.66, 1.58, 23.25], [-0.86, 3.46, 23.4], [-0.9, 5.0, 23.93], [-2.68, 5.3, 24.33], [-0.89, 0.9, 24.89], [-2.66, 1.2, 25.28], [-2.65, 2.72, 25.85], [-0.95, 4.64, 25.9], [-2.67, 4.63, 26.49], [-2.67, 0.19, 26.73], [-2.75, 4.03, 28.07], [-7.98, 1.88, 7.17], [-7.99, 5.88, 8.55], [-7.98, 1.48, 8.67], [-9.76, 1.51, 9.29], [-7.99, 3.38, 9.42], [-7.99, 4.91, 9.97], [-9.76, 5.21, 10.43], [-7.99, 0.82, 10.91], [-9.76, 1.13, 11.36], [-9.76, 2.66, 11.89], [-7.99, 4.53, 12.06], [-9.76, 4.57, 12.66], [-9.76, 0.15, 12.79], [-7.99, 1.95, 14.16], [-9.76, 4.15, 14.17], [-7.99, 5.95, 15.54], [-7.99, 1.55, 15.69], [-9.76, 1.56, 16.29], [-7.99, 3.43, 16.44], [-7.99, 4.97, 16.97], [-9.76, 5.29, 17.44], [-7.99, 0.85, 17.89], [-9.76, 1.16, 18.36], [-9.76, 2.71, 18.89], [-7.99, 4.58, 19.04], [-9.76, 4.58, 19.64], [-9.76, 0.19, 19.79], [-7.99, 1.99, 21.16], [-9.76, 4.18, 21.17], [-7.97, 6.02, 22.55], [-7.97, 1.74, 22.69], [-9.72, 1.59, 23.31], [-7.99, 3.53, 23.46], [-7.98, 5.11, 23.92], [-9.72, 5.3, 24.55], [-7.97, 0.84, 25.05], [-9.76, 1.22, 25.34], [-9.71, 2.77, 25.79], [-7.97, 4.67, 26.4], [-9.78, 4.67, 26.49], [-9.94, 0.26, 26.93], [-10.22, 3.86, 27.93], [-5.96, 4.75, 40.83], [-8.72, 1.62, 40.72], [-7.43, 3.55, 40.72], [-7.44, 5.93, 40.72], [-4.72, 3.53, 40.07], [-4.71, 5.96, 40.07], [-6.39, 1.62, 39.7], [-8.51, 4.74, 39.49], [-4.49, 1.62, 39.12], [-6.58, 4.75, 38.74], [-8.22, 2.82, 38.59], [-8.23, 0.42, 38.59], [-5.43, 2.82, 37.77], [-5.43, 0.42, 37.77], [-3.89, 4.74, 37.58], [-7.04, 1.62, 37.39], [-5.77, 4.74, 36.88], [-8.9, 1.62, 36.53], [-7.35, 3.55, 36.47], [-7.35, 5.94, 36.47], [-4.72, 3.56, 35.59], [-4.72, 5.93, 35.59], [-6.26, 1.62, 35.48], [-8.45, 4.74, 35.2], [-4.4, 1.62, 34.69], [-6.59, 4.74, 34.41], [-8.13, 2.81, 34.3], [-8.13, 0.43, 34.3], [-5.45, 2.81, 33.42], [-5.46, 0.43, 33.42], [-3.91, 4.75, 33.31], [-7.06, 1.62, 33.03], [-5.76, 4.72, 32.54], [-8.96, 1.61, 32.3], [-7.34, 3.54, 32.14], [-7.35, 5.92, 32.16], [-4.62, 3.54, 31.27], [-4.81, 5.92, 31.21], [-6.24, 1.58, 31.15], [-8.46, 4.73, 30.99], [-4.4, 1.68, 30.28], [-6.67, 4.8, 30.05], [-8.18, 2.79, 30.01], [-8.21, 0.41, 30.0], [-5.62, 2.83, 29.18], [-5.45, 0.49, 28.84], [-4.1, 4.79, 29.15], [-6.97, 1.54, 29.23], [-0.64, 4.75, 40.83], [-3.4, 1.62, 40.72], [-2.1, 3.55, 40.72], [-2.11, 5.93, 40.72], [-10.04, 3.53, 40.07], [-10.04, 5.96, 40.07], [-1.07, 1.62, 39.7], [-3.19, 4.74, 39.49], [-9.81, 1.62, 39.12], [-1.26, 4.75, 38.74], [-2.9, 2.82, 38.59], [-2.9, 0.42, 38.59], [-0.11, 2.82, 37.77], [-0.1, 0.42, 37.77], [-9.21, 4.74, 37.58], [-1.72, 1.62, 37.39], [-0.45, 4.74, 36.88], [-3.58, 1.62, 36.53], [-2.02, 3.55, 36.47], [-2.02, 5.94, 36.47], [-10.04, 3.56, 35.59], [-10.04, 5.93, 35.59], [-0.94, 1.62, 35.48], [-3.13, 4.74, 35.2], [-9.72, 1.62, 34.69], [-1.26, 4.74, 34.41], [-2.81, 2.81, 34.3], [-2.81, 0.43, 34.3], [-0.21, 2.81, 33.44], [-0.18, 0.43, 33.43], [-9.25, 4.75, 33.31], [-1.77, 1.62, 33.01], [-0.5, 4.73, 32.55], [-3.64, 1.59, 32.22], [-2.07, 3.52, 32.03], [-2.08, 5.92, 32.17], [-10.07, 3.53, 31.33], [-10.07, 5.95, 31.28], [-0.97, 1.54, 31.11], [-3.12, 4.79, 30.86], [-9.74, 1.62, 30.4], [-1.23, 4.92, 30.13], [-2.75, 2.82, 29.63], [-2.94, 0.44, 29.97], [-0.27, 2.81, 29.22], [-10.43, 0.53, 28.78], [-9.35, 4.74, 29.24], [-1.49, 1.32, 29.18]], "relaxed_positions_A": [[-4.43, 1.88, 7.17], [-4.44, 5.88, 8.55], [-4.43, 1.48, 8.67], [-6.21, 1.51, 9.29], [-4.44, 3.38, 9.42], [-4.44, 4.91, 9.97], [-6.21, 5.21, 10.43], [-4.44, 0.82, 10.91], [-6.21, 1.13, 11.36], [-6.21, 2.66, 11.89], [-4.44, 4.53, 12.06], [-6.21, 4.57, 12.66], [-6.21, 0.15, 12.79], [-4.44, 1.95, 14.16], [-6.21, 4.15, 14.17], [-4.44, 5.95, 15.54], [-4.44, 1.55, 15.69], [-6.21, 1.56, 16.29], [-4.44, 3.43, 16.44], [-4.44, 4.97, 16.97], [-6.21, 5.29, 17.44], [-4.44, 0.85, 17.89], [-6.21, 1.16, 18.36], [-6.21, 2.71, 18.89], [-4.44, 4.58, 19.04], [-6.21, 4.58, 19.64], [-6.21, 0.19, 19.79], [-4.44, 1.99, 21.16], [-6.21, 4.18, 21.17], [-4.51, 5.99, 22.56], [-4.45, 1.63, 22.67], [-6.23, 1.6, 23.32], [-4.46, 3.46, 23.41], [-4.43, 5.0, 23.94], [-6.23, 5.28, 24.59], [-4.43, 0.9, 24.89], [-6.18, 1.2, 25.39], [-6.23, 2.74, 25.98], [-4.4, 4.58, 25.96], [-6.18, 4.6, 26.53], [-6.01, 0.26, 26.91], [-5.87, 4.37, 28.25], [-0.88, 1.88, 7.17], [-0.89, 5.88, 8.55], [-0.89, 1.48, 8.67], [-2.66, 1.51, 9.29], [-0.89, 3.38, 9.42], [-0.89, 4.91, 9.97], [-2.66, 5.21, 10.43], [-0.89, 0.82, 10.91], [-2.67, 1.13, 11.36], [-2.66, 2.66, 11.89], [-0.89, 4.53, 12.06], [-2.66, 4.57, 12.66], [-2.66, 0.15, 12.79], [-0.89, 1.95, 14.16], [-2.66, 4.15, 14.17], [-0.89, 5.95, 15.54], [-0.89, 1.55, 15.69], [-2.66, 1.56, 16.29], [-0.89, 3.43, 16.44], [-0.89, 4.97, 16.97], [-2.66, 5.29, 17.44], [-0.89, 0.85, 17.89], [-2.66, 1.16, 18.36], [-2.66, 2.71, 18.89], [-0.89, 4.58, 19.04], [-2.66, 4.58, 19.64], [-2.66, 0.19, 19.79], [-0.89, 1.99, 21.16], [-2.66, 4.18, 21.17], [-0.82, 5.98, 22.55], [-0.87, 1.62, 22.67], [-2.66, 1.56, 23.26], [-0.85, 3.45, 23.4], [-0.89, 5.0, 23.93], [-2.66, 5.28, 24.39], [-0.87, 0.87, 24.89], [-2.65, 1.19, 25.29], [-2.63, 2.7, 25.89], [-0.92, 4.61, 25.93], [-2.66, 4.61, 26.51], [-2.66, 0.17, 26.74], [-2.72, 4.08, 28.12], [-7.98, 1.88, 7.17], [-7.99, 5.88, 8.55], [-7.98, 1.48, 8.67], [-9.76, 1.51, 9.29], [-7.99, 3.38, 9.42], [-7.99, 4.91, 9.97], [-9.76, 5.21, 10.43], [-7.99, 0.82, 10.91], [-9.76, 1.13, 11.36], [-9.76, 2.66, 11.89], [-7.99, 4.53, 12.06], [-9.76, 4.57, 12.66], [-9.76, 0.15, 12.79], [-7.99, 1.95, 14.16], [-9.76, 4.15, 14.17], [-7.99, 5.95, 15.54], [-7.99, 1.55, 15.69], [-9.76, 1.56, 16.29], [-7.99, 3.43, 16.44], [-7.99, 4.97, 16.97], [-9.76, 5.29, 17.44], [-7.99, 0.85, 17.89], [-9.76, 1.16, 18.36], [-9.76, 2.71, 18.89], [-7.99, 4.58, 19.04], [-9.76, 4.58, 19.64], [-9.76, 0.19, 19.79], [-7.99, 1.99, 21.16], [-9.76, 4.18, 21.17], [-7.95, 6.0, 22.56], [-7.97, 1.73, 22.69], [-9.72, 1.57, 23.3], [-7.97, 3.51, 23.45], [-7.97, 5.09, 23.94], [-9.72, 5.29, 24.55], [-7.97, 0.81, 25.02], [-9.76, 1.18, 25.34], [-9.71, 2.74, 25.8], [-7.97, 4.65, 26.36], [-9.78, 4.61, 26.48], [-9.91, 0.24, 26.92], [-10.18, 3.86, 27.97], [-5.99, 4.75, 40.87], [-8.75, 1.62, 40.76], [-7.46, 3.55, 40.76], [-7.47, 5.93, 40.76], [-4.75, 3.53, 40.11], [-4.74, 5.95, 40.11], [-6.42, 1.61, 39.74], [-8.54, 4.74, 39.53], [-4.51, 1.62, 39.16], [-6.61, 4.74, 38.78], [-8.25, 2.82, 38.63], [-8.26, 0.42, 38.63], [-5.46, 2.81, 37.81], [-5.46, 0.42, 37.81], [-3.92, 4.74, 37.62], [-7.07, 1.62, 37.43], [-5.8, 4.74, 36.92], [-8.93, 1.62, 36.57], [-7.37, 3.54, 36.51], [-7.37, 5.93, 36.51], [-4.75, 3.55, 35.63], [-4.75, 5.93, 35.63], [-6.29, 1.62, 35.52], [-8.48, 4.74, 35.24], [-4.42, 1.62, 34.73], [-6.62, 4.74, 34.44], [-8.16, 2.8, 34.34], [-8.16, 0.43, 34.34], [-5.48, 2.8, 33.47], [-5.47, 0.42, 33.46], [-3.91, 4.74, 33.34], [-7.08, 1.61, 33.09], [-5.78, 4.71, 32.59], [-9.0, 1.6, 32.32], [-7.36, 3.54, 32.18], [-7.35, 5.91, 32.2], [-4.66, 3.53, 31.3], [-4.87, 5.91, 31.23], [-6.26, 1.59, 31.21], [-8.5, 4.74, 31.06], [-4.44, 1.69, 30.3], [-6.71, 4.85, 30.03], [-8.15, 2.78, 30.05], [-8.28, 0.42, 30.11], [-5.72, 2.83, 29.23], [-5.36, 0.56, 28.77], [-4.13, 4.77, 29.2], [-6.97, 1.42, 29.29], [-0.67, 4.75, 40.87], [-3.43, 1.62, 40.76], [-2.13, 3.55, 40.76], [-2.14, 5.93, 40.76], [-10.07, 3.53, 40.11], [-10.07, 5.95, 40.11], [-1.09, 1.61, 39.74], [-3.22, 4.74, 39.53], [-9.84, 1.62, 39.16], [-1.29, 4.74, 38.78], [-2.93, 2.82, 38.63], [-2.93, 0.42, 38.63], [-0.14, 2.81, 37.81], [-0.13, 0.42, 37.81], [-9.24, 4.74, 37.62], [-1.75, 1.62, 37.43], [-0.48, 4.74, 36.92], [-3.61, 1.62, 36.57], [-2.05, 3.54, 36.51], [-2.05, 5.93, 36.51], [-10.07, 3.55, 35.63], [-10.07, 5.93, 35.63], [-0.97, 1.62, 35.52], [-3.16, 4.74, 35.24], [-9.75, 1.62, 34.73], [-1.29, 4.74, 34.44], [-2.84, 2.8, 34.34], [-2.84, 0.43, 34.34], [-0.23, 2.8, 33.47], [-0.2, 0.43, 33.47], [-9.26, 4.74, 33.33], [-1.8, 1.61, 33.06], [-0.52, 4.71, 32.59], [-3.67, 1.58, 32.24], [-2.09, 3.52, 32.06], [-2.08, 5.92, 32.19], [-10.11, 3.53, 31.32], [-10.18, 5.93, 31.28], [-1.02, 1.57, 31.14], [-3.15, 4.79, 30.91], [-9.8, 1.65, 30.41], [-1.29, 4.91, 30.09], [-2.78, 2.8, 29.68], [-2.98, 0.44, 30.01], [-0.33, 2.79, 29.2], [-10.41, 0.52, 28.78], [-9.33, 4.74, 29.29], [-1.51, 1.26, 29.2]], "largest_force_eV_per_A": 0.038}, "notes_on_the_results": {"warnings": ["The Fermi level has reached r²SCAN's own conduction band, whose carriers hold it back, so the barriers are less sure. The edges are read just behind the relaxed atoms."]}, "run_times": ["structure search with the learned potential PET-MAD and D3 (222 atoms): 425 s on 16 vCPUs (Intel Xeon).", "r²SCAN+rVV10 potentials and edges of a bulk crystal in our DFT code (14 atoms): 6 s on 16 vCPUs (AMD EPYC).", "HSE06 band edges of a bulk crystal in our DFT code (14 atoms): 11 s on 16 vCPUs (AMD EPYC).", "r²SCAN+rVV10 relaxation of a slab in our DFT code, 7 runs (96 to 222 atoms): 66 to 3,955 s each on 16 vCPUs (AMD EPYC, Intel Xeon).", "r²SCAN+rVV10 single point of a slab in our DFT code, 3 runs (222 atoms): 551 to 629 s each on 60 vCPUs (AMD EPYC).", "r²SCAN+rVV10 single point of a slab in our DFT code, 4 runs (96 to 126 atoms): 100 to 870 s each on 16 vCPUs (AMD EPYC, Intel Xeon)."]}